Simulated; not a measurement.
{"property": "the segregation of a surface solute to a step, and its effect on the step's energy", "crystal": "fcc Pd", "terrace": "(111)", "step": "the B step (close-packed, with a triangular microfacet)", "guest": "Cd", "series": ["Solutes at the B step (close-packed, with a triangular microfacet) on Pd(111), by the guest", "Cd as a solute at steps, by the surface and its step"], "method": "Plane-wave PAW DFT in VASP 6.6.1, in r²SCAN+rVV10, PBEsol and RPBE, with the datasets Pd and Cd (made for PBE), a cutoff of 400 eV and 0.3 eV of first-order Methfessel–Paxton smearing, from which the energies are extrapolated to none. In rVV10, b is 11.95. PBEsol relaxed the atoms, keeping their symmetry, until no force passed 0.018 eV/Å, with rough real-space projectors and 8 k-points in the whole zone. Each method's energy is a single point on that structure, stretched to the method's own bulk lattice, on 18 k-points in PBEsol and as dense a mesh in the others. The runs have no spin. There is no spin–orbit, zero-point or thermal term. No reconstruction was tried, though some real faces and edges have one. The slab is a (332) vicinal face of 81 atoms, about 5 layers thick with its lowest 39 atoms held, whose terraces are 12.7 Å wide. It has one guest in each 8.2 Å along the steps. All sites share that cell and k-mesh, and the single points have a dipole correction. RPBE's lattice gives it another mesh, of 16 points, so part of its difference from PBEsol may come from that.", "definitions": "The guest took the place of one Pd atom in the top layer: in the terrace's middle, in the step's edge, or in its foot, which is the lower terrace's first bare row. It was also added against the step, where the next row would begin, and in each sort of hollow in the terrace's middle. Those slabs have one more Pd atom, which is counted at the bulk metal's energy, as if it came from a kink. Deeper sites, kinks and pairs of guests weren't tried, and any of them may lie lower. The binding is the lowest energy in the terrace's middle less the lowest at the step, so a positive one means that the guest gathers at steps. The ratio of occupancies is the Boltzmann factor of that alone, for dilute guests in equilibrium. The change in the step's energy is for moving one guest from the terraces to each 8.2 Å of step. Distances are PBEsol's, with the edge and the terrace's plane taken at the unrelaxed sites, and neighbours' coordinates are along the step, across it towards the lower terrace, and up from the terrace. A change in the work function is from the clean slab's, is converged only to about 0.04 eV, and is left out where a run's density hadn't settled enough for that.", "known_errors": "This method missed our check against 30 observations of whether a guest gathers at steps, which asked it to beat always guessing steps. The sign of r²SCAN+rVV10's binding was right in 27 of the 29 that it was run on, and PBEsol's and RPBE's in 28 of 30, exactly as many as by that guess. Every wrong sign was that of a binding within about 0.06 eV of zero, and r²SCAN+rVV10's for Fe in Pt compared unlike magnetic states. The test is weak: only two of the observed guests stay on terraces, several were seen as rows and not as single atoms, and it doesn't test the binding's size. Those counts are for our usual k-mesh. On a denser one, r²SCAN+rVV10's binding of S on Cu(100) goes from just under zero to 0.02 eV, which makes that sign wrong too. The cell's size is the largest numerical error that we found. In PBEsol tests of guests on Cu, Mo and Ru, terraces about 1.5 times as wide moved the binding by 0.01 to 0.12 eV, which is 5 to 40% of those over 0.1 eV. From five to seven layers, that of Cu in Mo ranged from 0.30 to 0.35 eV. From five to eight, that of In in Cu fell from 0.13 to 0.09 eV, though on a denser k-mesh only from 0.11 to 0.10. Denser meshes moved four guests' bindings by at most 0.02 eV (17%), but that of S on a thinner slab of Cu(100) from 0.03 to 0.06 eV. For 40 guests on Cu and Ag that we chose for their sensitivity to the mesh, one 1.4 times as dense each way as our usual one moved the bindings by a median of 0.03 eV and by at most 0.05 eV, and those over 0.1 eV by 4 to 30%. On Al, a mesh 1.7 times as dense each way as our usual one moved them by up to 0.05 eV, which took that of Ag from 0.25 to 0.20 eV (20%). Relaxing in each method moved those of In and O on Cu, which have no spin, by under 0.01 eV (5%). In r²SCAN+rVV10 it lowered that of Mo in Cu, whose moment differs between methods, by 0.03 eV (19%). Randomly moved starts found no lower site in four cases.", "binding_to_the_step_eV": {"r²SCAN+rVV10": 0.16, "PBEsol": 0.2, "RPBE": 0.15}, "agreement": "The methods agree on its sign, and their range is 31% of their mean.", "energies_relative_to_that_in_the_terrace_eV": {"in the edge": {"r²SCAN+rVV10": -0.16, "PBEsol": -0.2, "RPBE": -0.15}, "in the foot": {"r²SCAN+rVV10": 0.19, "PBEsol": 0.23, "RPBE": 0.16}, "added against the step": {"r²SCAN+rVV10": 0.16, "PBEsol": 0.11, "RPBE": 0.11}, "added on the terrace": {"r²SCAN+rVV10": 0.87, "PBEsol": 0.8, "RPBE": 0.6}}, "lowest_at_the_step": {"r²SCAN+rVV10": "in the edge", "PBEsol": "in the edge", "RPBE": "in the edge"}, "check_of_the_k_mesh": "On the relaxations' mesh, which is about 1.5 times as coarse each way, PBEsol's binding changes by -6 meV (3%), and its energies relative to the terrace by up to 7 meV. The values' own mesh usually errs by much less.", "log10_of_the_ratio_of_the_best_step_site's_occupancy_to_the_best_terrace_site's": {"25 °C": {"r²SCAN+rVV10": 2.7, "PBEsol": 3.3, "RPBE": 2.5}, "200 °C": {"r²SCAN+rVV10": 1.7, "PBEsol": 2.1, "RPBE": 1.5}, "400 °C": {"r²SCAN+rVV10": 1.2, "PBEsol": 1.5, "RPBE": 1.1}}, "change_in_the_step's_energy_at_this_coverage_meV_per_ang": {"r²SCAN+rVV10": -19, "PBEsol": -24, "RPBE": -17}, "sites": [{"site": 1, "place": "in the terrace", "nearest_atoms": "6 Pd of the terrace at 2.75 to 2.76 Å and 3 Pd beneath the surface at 2.92 to 2.93 Å", "above_the_terrace's_plane_ang": 0.25, "energy_relative_to_that_in_the_terrace_eV": {"r²SCAN+rVV10": 0.0, "PBEsol": 0.0, "RPBE": 0.0}, "neighbours_from_the_guest_ang": ["Pd 1.39 -2.36 -0.22", "Pd -1.39 -2.36 -0.22", "Pd 1.38 2.37 -0.27", "Pd -1.38 2.37 -0.27", "Pd 2.75 0.00 -0.26", "Pd -2.75 0.00 -0.26", "Pd 0.00 -1.58 -2.45", "Pd 1.36 0.77 -2.47", "Pd -1.36 0.77 -2.47"]}, {"site": 2, "place": "in the edge", "nearest_atoms": "2 Pd of the edge at 2.76 Å, 2 Pd of the foot at 2.78 Å, 1 Pd beneath the surface at 2.80 Å and 2 Pd of the terrace at 2.81 Å", "beyond_the_edge_ang": 0.0, "above_the_edge_ang": 0.08, "energy_relative_to_that_in_the_terrace_eV": {"r²SCAN+rVV10": -0.16, "PBEsol": -0.2, "RPBE": -0.15}, "neighbours_from_the_guest_ang": ["Pd 2.76 -0.12 -0.17", "Pd -2.76 -0.12 -0.17", "Pd -1.37 0.87 -2.26", "Pd 1.37 0.87 -2.26", "Pd 0.00 -1.54 -2.33", "Pd -1.37 -2.45 -0.12", "Pd 1.37 -2.45 -0.12"]}, {"site": 3, "place": "in the foot", "nearest_atoms": "2 Pd of the edge at 2.72 Å, 2 Pd of the terrace at 2.74 Å, 2 Pd of the foot at 2.75 Å and 5 Pd beneath the surface at 2.83 to 2.91 Å", "beyond_the_edge_ang": 0.91, "above_the_edge_ang": -2.08, "energy_relative_to_that_in_the_terrace_eV": {"r²SCAN+rVV10": 0.19, "PBEsol": 0.23, "RPBE": 0.16}, "neighbours_from_the_guest_ang": ["Pd 1.39 -1.09 2.07", "Pd -1.39 -1.09 2.07", "Pd 1.39 2.36 -0.15", "Pd -1.39 2.36 -0.15", "Pd 2.75 -0.03 -0.09", "Pd -2.75 -0.03 -0.09", "Pd 1.37 0.69 -2.37", "Pd -1.37 0.69 -2.37", "Pd 1.38 -2.48 -0.19", "Pd -1.38 -2.48 -0.19", "Pd 0.00 -1.66 -2.39"]}, {"site": 4, "place": "added against the step", "nearest_atoms": "1 Pd of the foot at 2.70 Å, 2 Pd of the terrace at 2.74 Å and 2 Pd of the edge at 2.77 Å", "beyond_the_edge_ang": 2.3, "above_the_edge_ang": -0.01, "energy_relative_to_that_in_the_terrace_eV": {"r²SCAN+rVV10": 0.16, "PBEsol": 0.11, "RPBE": 0.11}, "neighbours_from_the_guest_ang": ["Pd 0.00 -1.48 -2.26", "Pd -1.38 0.93 -2.17", "Pd 1.38 0.93 -2.17", "Pd -1.38 -2.40 -0.05", "Pd 1.38 -2.40 -0.05"]}, {"site": 5, "place": "added on the terrace, in an hcp hollow", "nearest_atoms": "3 Pd of the terrace at 2.67 to 2.68 Å", "above_the_terrace's_plane_ang": 2.14, "energy_relative_to_that_in_the_terrace_eV": {"r²SCAN+rVV10": 0.87, "PBEsol": 0.8, "RPBE": 0.6}, "neighbours_from_the_guest_ang": ["Pd -1.40 -0.78 -2.14", "Pd 1.40 -0.78 -2.14", "Pd 0.00 1.60 -2.15"]}, {"site": 6, "place": "added on the terrace, in an fcc hollow", "nearest_atoms": "3 Pd of the terrace at 2.67 to 2.68 Å", "above_the_terrace's_plane_ang": 2.13, "energy_above_this_place's_lowest_in_the_relaxations_eV": {"PBEsol": 0.01}}], "clean_slab_in_PBEsol": {"work_function_eV": 5.2, "atom_of_the_terrace": {"neighbours_within_3.3_ang": 9, "filled_d_states'_centre_relative_to_the_Fermi_level_eV": -2.15}, "atom_of_the_foot": {"neighbours_within_3.3_ang": 11, "filled_d_states'_centre_relative_to_the_Fermi_level_eV": -2.36}, "atom_of_the_edge": {"neighbours_within_3.3_ang": 7, "filled_d_states'_centre_relative_to_the_Fermi_level_eV": -1.95}}, "bulk_lattices_ang": {"r²SCAN+rVV10": {"a": 3.898}, "PBEsol": {"a": 3.874}, "RPBE": {"a": 3.978}}, "doubts": ["This metal is nearly magnetic, and spin wasn't tried, so r²SCAN+rVV10's values may not be of its lowest state."], "run_times": ["r²SCAN+rVV10 fit of a bulk lattice, in VASP (1 atoms): 90 s on 16 vCPUs (AMD EPYC).", "PBEsol fit of a bulk lattice, in VASP (1 atoms): 31 s on 16 vCPUs (Intel Xeon).", "RPBE fit of a bulk lattice, in VASP (1 atoms): 49 s on 16 vCPUs (AMD EPYC).", "PBEsol relaxation of a slab, in VASP (27 atoms): 373 s on 16 vCPUs (Intel Xeon).", "PBEsol relaxation of a slab, in VASP, 6 runs (81 to 82 atoms): 935 to 1,350 s each on 32 vCPUs (AMD EPYC).", "PBEsol single point of a slab, in VASP, 7 runs (81 to 82 atoms): 764 to 2,615 s each on 32 vCPUs (AMD EPYC, Intel Xeon).", "r²SCAN+rVV10 single point of a slab, in VASP, 5 runs (81 to 82 atoms): 1,676 to 3,618 s each on 32 vCPUs (AMD EPYC).", "RPBE single point of a slab, in VASP, 5 runs (81 to 82 atoms): 1,269 to 1,613 s each on 32 vCPUs (AMD EPYC)."]}